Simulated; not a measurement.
{"series": "Selective deposition: each precursor on a layer of SiMe₃(NMe₂) [(dimethylamino)trimethylsilane] on Mo(110), with half a layer of O in threefold hollows (2×1)", "what_changes": "the precursor", "about": "These values are gathered from the members' own records, and the series may have further members that aren't given here. A pair of members is compared in the methods that have both. The methods disagree on it if two put it in opposite orders, each by more than any stated margin, and it's otherwise too close to tell if one is within that margin. Signs are counted likewise. A percentage is null where the mean size is within the margin. Agreement between methods doesn't show that they're right.", "quantities": [{"quantity": "the whole precursor's adsorption energy on the full layer, in eV", "methods_and_checks": ["Plane-wave PAW DFT on slabs in the DFT code. Learned potentials proposed the structures, r²SCAN+rVV10 converged them, and any other method is a single point on those. Energies have no zero-point terms. Each member has the fastest of its searched reactions, by transition-state theory at 250 °C and 10 Pa, so the sort can change along the series. A product can fall back until its by-product leaves, or until a further step uses it up, which is assumed to take a second. An H atom that splits off an arriving molecule on a metal is assumed not to return. The layer is one packing in a small periodic cell, on an ideal slab, and a missing molecule repeats in every cell. A real layer has a range of gaps, and boundaries and dirt, and can spread aside to make room. A co-reactant can also change it, as by hydrolysing a silane's remaining ligands. So these numbers don't say whether a real film grows. No barrier in a layer has been checked against a measurement. Forty cases on layers were searched again, from another seed and with twice the effort. In r²SCAN+rVV10, 76 bound states moved by 0.06 eV on average (5% of the binding), and three were lower by 0.2 to 0.9 eV. 126 reactions' tops moved by 0.15 eV (13% of their mean distance from the gas's level): 12 were lower by 0.2 to 1.3 eV, and 14 higher by 0.2 to 1.0. So the fastest rate at 250 °C moved over a hundredfold on 17 of 75 faces. Both searches share their potentials and their rules for sites, and can miss the same path. These are calculated steps on ideal slabs, and no forecast of whether or where a film grows, even where the methods agree. A rule that we built on such steps called 22 of 50 published cases of selective deposition rightly (44%), where always saying “no selectivity” gets 25."], "members": [{"member": "Hf(NMe₂)₄ [tetrakis(dimethylamido)hafnium]", "note": "It binds more strongly beyond a barrier to its entry.", "r²SCAN+rVV10": -0.86, "rev-vdW-DF2": -0.73, "optB88-vdW": -1.05}, {"member": "HfCl₄ [hafnium tetrachloride]", "r²SCAN+rVV10": -1.4, "rev-vdW-DF2": -1.08, "optB88-vdW": -1.28}, {"member": "MoCl₅ [molybdenum pentachloride]", "r²SCAN+rVV10": -3.04, "rev-vdW-DF2": -2.32, "optB88-vdW": -2.52}, {"member": "MoO₂Cl₂ [dichlorodioxomolybdenum]", "r²SCAN+rVV10": -2.44, "rev-vdW-DF2": -2.09, "optB88-vdW": -2.17}, {"member": "Ru(EtCp)₂ [bis(ethylcyclopentadienyl)ruthenium]", "r²SCAN+rVV10": -0.92, "rev-vdW-DF2": -0.79, "optB88-vdW": -1.09}]}, {"quantity": "the energy of the fastest reaction's top on the full layer, from the reactants, in eV", "methods_and_checks": ["Plane-wave PAW DFT on slabs in the DFT code. Learned potentials proposed the structures, r²SCAN+rVV10 converged them, and any other method is a single point on those. Energies have no zero-point terms. Each member has the fastest of its searched reactions, by transition-state theory at 250 °C and 10 Pa, so the sort can change along the series. A product can fall back until its by-product leaves, or until a further step uses it up, which is assumed to take a second. An H atom that splits off an arriving molecule on a metal is assumed not to return. The layer is one packing in a small periodic cell, on an ideal slab, and a missing molecule repeats in every cell. A real layer has a range of gaps, and boundaries and dirt, and can spread aside to make room. A co-reactant can also change it, as by hydrolysing a silane's remaining ligands. So these numbers don't say whether a real film grows. No barrier in a layer has been checked against a measurement. Forty cases on layers were searched again, from another seed and with twice the effort. In r²SCAN+rVV10, 76 bound states moved by 0.06 eV on average (5% of the binding), and three were lower by 0.2 to 0.9 eV. 126 reactions' tops moved by 0.15 eV (13% of their mean distance from the gas's level): 12 were lower by 0.2 to 1.3 eV, and 14 higher by 0.2 to 1.0. So the fastest rate at 250 °C moved over a hundredfold on 17 of 75 faces. Both searches share their potentials and their rules for sites, and can miss the same path. These are calculated steps on ideal slabs, and no forecast of whether or where a film grows, even where the methods agree. A rule that we built on such steps called 22 of 50 published cases of selective deposition rightly (44%), where always saying “no selectivity” gets 25."], "members": [{"member": "Hf(NMe₂)₄ [tetrakis(dimethylamido)hafnium]", "note": "Hf(NMe₂)₄ → HfC₆H₁₈N₃* + C₂H₆N*. Its top is a constrained structure, and no saddle. Somewhere on its path inhibitors have moved across the face, with no barrier calculated for that.", "r²SCAN+rVV10": -0.31, "rev-vdW-DF2": -0.06, "optB88-vdW": -0.41}, {"member": "HfCl₄ [hafnium tetrachloride]", "note": "HfCl₄ → its products* (Hf–Cl parted). It's taken to have no barrier, which DFT didn't test."}, {"member": "MoCl₅ [molybdenum pentachloride]", "note": "MoCl₅ → MoCl₄* + Cl*, where the product has changes beyond this equation (1 more Cl parted from the Mo). It's taken to have no barrier, which DFT didn't test. Somewhere on its path inhibitors have moved across the face, with no barrier calculated for that. Somewhere on its path other bonds changed too, or an inhibitor was pushed up."}, {"member": "MoO₂Cl₂ [dichlorodioxomolybdenum]", "note": "MoO₂Cl₂ → MoO₂Cl* + Cl*. Its top is a constrained structure, and no saddle. Somewhere on its path inhibitors have moved across the face, with no barrier calculated for that.", "r²SCAN+rVV10": -2.39, "rev-vdW-DF2": -1.94, "optB88-vdW": -2.03}, {"member": "Ru(EtCp)₂ [bis(ethylcyclopentadienyl)ruthenium]", "note": "Ru(EtCp)₂ → C₁₄H₁₇Ru* + H*, by C–H scission, on the face's metal atoms. Somewhere on its path inhibitors have moved across the face, with no barrier calculated for that.", "r²SCAN+rVV10": 0.36, "rev-vdW-DF2": 0.6, "optB88-vdW": 0.38}]}, {"quantity": "the whole precursor's adsorption energy on the layer with one molecule missing, in eV", "methods_and_checks": ["Plane-wave PAW DFT on slabs in the DFT code. Learned potentials proposed the structures, r²SCAN+rVV10 converged them, and any other method is a single point on those. Energies have no zero-point terms. Each member has the fastest of its searched reactions, by transition-state theory at 250 °C and 10 Pa, so the sort can change along the series. A product can fall back until its by-product leaves, or until a further step uses it up, which is assumed to take a second. An H atom that splits off an arriving molecule on a metal is assumed not to return. The layer is one packing in a small periodic cell, on an ideal slab, and a missing molecule repeats in every cell. A real layer has a range of gaps, and boundaries and dirt, and can spread aside to make room. A co-reactant can also change it, as by hydrolysing a silane's remaining ligands. So these numbers don't say whether a real film grows. No barrier in a layer has been checked against a measurement. Forty cases on layers were searched again, from another seed and with twice the effort. In r²SCAN+rVV10, 76 bound states moved by 0.06 eV on average (5% of the binding), and three were lower by 0.2 to 0.9 eV. 126 reactions' tops moved by 0.15 eV (13% of their mean distance from the gas's level): 12 were lower by 0.2 to 1.3 eV, and 14 higher by 0.2 to 1.0. So the fastest rate at 250 °C moved over a hundredfold on 17 of 75 faces. Both searches share their potentials and their rules for sites, and can miss the same path. These are calculated steps on ideal slabs, and no forecast of whether or where a film grows, even where the methods agree. A rule that we built on such steps called 22 of 50 published cases of selective deposition rightly (44%), where always saying “no selectivity” gets 25."], "members": [{"member": "Hf(NMe₂)₄ [tetrakis(dimethylamido)hafnium]", "r²SCAN+rVV10": -3.28, "rev-vdW-DF2": -2.66, "optB88-vdW": -2.97}, {"member": "HfCl₄ [hafnium tetrachloride]", "r²SCAN+rVV10": -2.59, "rev-vdW-DF2": -2.17, "optB88-vdW": -2.33}, {"member": "MoCl₅ [molybdenum pentachloride]", "r²SCAN+rVV10": -3.0, "rev-vdW-DF2": -2.29, "optB88-vdW": -2.43}, {"member": "MoO₂Cl₂ [dichlorodioxomolybdenum]", "r²SCAN+rVV10": -2.59, "rev-vdW-DF2": -2.23, "optB88-vdW": -2.35}, {"member": "Ru(EtCp)₂ [bis(ethylcyclopentadienyl)ruthenium]", "r²SCAN+rVV10": -1.12, "rev-vdW-DF2": -0.98, "optB88-vdW": -1.29}]}, {"quantity": "the energy of the fastest reaction's top on the layer with one molecule missing, from the reactants, in eV", "methods_and_checks": ["Plane-wave PAW DFT on slabs in the DFT code. Learned potentials proposed the structures, r²SCAN+rVV10 converged them, and any other method is a single point on those. Energies have no zero-point terms. Each member has the fastest of its searched reactions, by transition-state theory at 250 °C and 10 Pa, so the sort can change along the series. A product can fall back until its by-product leaves, or until a further step uses it up, which is assumed to take a second. An H atom that splits off an arriving molecule on a metal is assumed not to return. The layer is one packing in a small periodic cell, on an ideal slab, and a missing molecule repeats in every cell. A real layer has a range of gaps, and boundaries and dirt, and can spread aside to make room. A co-reactant can also change it, as by hydrolysing a silane's remaining ligands. So these numbers don't say whether a real film grows. No barrier in a layer has been checked against a measurement. Forty cases on layers were searched again, from another seed and with twice the effort. In r²SCAN+rVV10, 76 bound states moved by 0.06 eV on average (5% of the binding), and three were lower by 0.2 to 0.9 eV. 126 reactions' tops moved by 0.15 eV (13% of their mean distance from the gas's level): 12 were lower by 0.2 to 1.3 eV, and 14 higher by 0.2 to 1.0. So the fastest rate at 250 °C moved over a hundredfold on 17 of 75 faces. Both searches share their potentials and their rules for sites, and can miss the same path. These are calculated steps on ideal slabs, and no forecast of whether or where a film grows, even where the methods agree. A rule that we built on such steps called 22 of 50 published cases of selective deposition rightly (44%), where always saying “no selectivity” gets 25."], "members": [{"member": "Hf(NMe₂)₄ [tetrakis(dimethylamido)hafnium]", "note": "No further reaction was searched, since in the learned potential the precursor reacts freely with the face itself. The products of a reaction in which its Hf–N bond parts didn't keep their bonds as DFT relaxed them."}, {"member": "HfCl₄ [hafnium tetrachloride]", "note": "HfCl₄ → its products* (Hf–Cl parted). It's taken to have no barrier, which DFT didn't test."}, {"member": "MoCl₅ [molybdenum pentachloride]", "note": "MoCl₅ → MoCl₄* + Cl*, where the product has changes beyond this equation (1 more Cl parted from the Mo). It's taken to have no barrier, which DFT didn't test. Somewhere on its path other bonds changed too, or an inhibitor was pushed up."}, {"member": "MoO₂Cl₂ [dichlorodioxomolybdenum]", "note": "MoO₂Cl₂ → MoO₂Cl* + Cl*.", "r²SCAN+rVV10": -2.27, "rev-vdW-DF2": -1.87, "optB88-vdW": -1.92}, {"member": "Ru(EtCp)₂ [bis(ethylcyclopentadienyl)ruthenium]", "note": "Ru(EtCp)₂ → C₁₄H₁₇Ru* + H*, by C–H scission, on the face's metal atoms.", "r²SCAN+rVV10": -0.31, "rev-vdW-DF2": -0.13, "optB88-vdW": -0.32}]}]}